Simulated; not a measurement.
{"property": "wetting of a surface by a metal: the energies of its first pseudomorphic layers", "metal": "Pt", "substrate": "Mg(0001)", "series": ["Whole layers on Mg(0001), by the metal", "Whole layers of Pt, by the substrate"], "slab": "The slab was cut from the bulk crystal, and its lowest 2 atoms are held. Its cell has 8 atoms.", "method": "Plane-wave PAW DFT, with a dipole correction, a 15×15 k-mesh and 0.15 eV of Gaussian smearing, from which the energies are extrapolated to none. r²SCAN+rVV10 (cutoff 570 eV) chose the structures. PBEsol (420 eV), rev-vdW-DF2 (420 eV) and RPBE (420 eV) relaxed those again wherever they give a value, with no wider search. Each of these has its own lattice constant, with r²SCAN+rVV10's c/a. In the DFT code each final energy had a search for lower electronic states with collinear spins, which doesn't try every magnetic order. There is no spin–orbit, zero-point or thermal term, and no vibrations were calculated. The free atom is in each method's lowest state, which needn't be the real atom's.", "search": "Each layer has one atom in the face's smallest cell. It was relaxed from each deep hollow of the best stack so far. Each method then relaxed the best again from a shifted start with no symmetry, while the other places may be saddles. The buried layer began as the first, with its atom and the substrate's top one swapped. The face's smallest cell allows nothing with a longer period, such as a slightly denser or looser layer, a dislocation, a ripple, or an alloy or antiferromagnetic order within a layer, any of which could lie lower. The clean face is unreconstructed too, which favours wetting where the real one reconstructs.", "definitions": "A layer's energy is the best stack's with it less the best without it, for each atom, over the unstrained bulk metal. If the first is negative, a whole layer is lower than large islands on this bare surface, so the metal wets it in equilibrium. If it's positive, this pseudomorphic layer alone doesn't wet.", "known_errors": "This method missed our own mark against measurements. In r²SCAN+rVV10 the first layer's sign gave the observed growth in 29 of 35 pairs, and wrongly said 'wets' in 1 and 'does not wet' in 5, while guessing that metals alone are wetted gets 29. Most of the latter misses are cobalt's. Real growth needn't be in equilibrium, and no nitride or carbide was among those pairs. On twelve of their own faces, metals' layers, which should be zero, were within 0.04 eV of it (about 1% of their cohesive energies). The smallest cell can hold a layer that isn't stable. Growing a stack layer by layer can miss a lower one. ", "doubts": ["Some of these results are doubtful; see the notes after them."], "layers'_energies_over_the_bulk_metal_eV": {"layer 1": {"r²SCAN+rVV10": 0.11, "PBEsol": 0.16, "rev-vdW-DF2": 0.01, "RPBE": -0.18}, "layer 2": {"r²SCAN+rVV10": 1.03, "PBEsol": 1.01, "rev-vdW-DF2": 0.95, "RPBE": 0.89}, "layer 3": {"r²SCAN+rVV10": 0.14, "PBEsol": 0.18, "rev-vdW-DF2": 0.15, "RPBE": 0.12}}, "agreement_on_the_sign": {"layer 1": "the methods disagree", "layer 2": "all 4 methods agree", "layer 3": "all 4 methods agree"}, "first_layer's_change_of_the_surface_energy_J_per_m2": {"r²SCAN+rVV10": 0.2, "PBEsol": 0.3, "rev-vdW-DF2": 0.03, "RPBE": -0.32}, "first_layer's_binding_against_free_atoms_eV": {"r²SCAN+rVV10": 6.0, "PBEsol": 6.25, "rev-vdW-DF2": 5.89, "RPBE": 5.01}, "first_layer_buried_under_the_substrate's_top_layer_over_lying_on_it_eV": {"r²SCAN+rVV10": -1.1, "PBEsol": -1.1, "rev-vdW-DF2": -1.07, "RPBE": -0.87}, "free_atom's_unpaired_electrons": {"r²SCAN+rVV10": 2.0, "PBEsol": 2.0, "rev-vdW-DF2": 2.0, "RPBE": 2.0}, "bulk_metal_cohesive_energy_eV": {"r²SCAN+rVV10": 6.11, "PBEsol": 6.41, "rev-vdW-DF2": 5.9, "RPBE": 4.83}, "in_r²SCAN+rVV10": {"surface_cell_ang": [[3.177, 0.0], [1.588, 2.751]], "bulk_metal": "fcc, with a = 3.926 Å", "principal_strains_of_the_layers_percent": {"against its own fcc (111)": [14.4, 14.4]}, "clean_slab": {"work_function_eV": 3.81}, "with 1 layer": {"neighbours_beneath_from_the_first_layer_up": ["3 Mg at 2.57 Å, and straight above Mg at a depth of 4.44 Å"], "top_layer's_other_places_over_this_one_eV": {"3 Mg at 2.58 Å": 0.01}, "Hirshfeld_moments_from_the_first_layer_up_muB": [0.0], "top_layer's_d_band_centre_within_-10_to_8_eV_of_the_Fermi_level_eV": -2.09, "work_function_eV": 4.91, "atoms_ang": ["Mg 0.000 0.000 2.000", "Mg 3.177 1.834 4.570", "Mg 0.000 0.000 7.137", "Mg 3.177 1.834 9.699", "Mg 0.000 0.000 12.265", "Mg 3.177 1.834 14.826", "Mg 0.000 0.000 17.394", "Mg 3.177 1.834 20.031", "Pt 4.765 2.751 21.839"]}, "with 2 layers": {"neighbours_beneath_from_the_first_layer_up": ["3 Mg at 2.64 Å, and straight above Mg at a depth of 4.53 Å", "3 Pt at 2.68 Å, and straight above Mg at a depth of 3.86 Å"], "top_layer's_other_places_over_this_one_eV": {"3 Pt at 2.70 Å": 0.06}, "Hirshfeld_moments_from_the_first_layer_up_muB": [0.24, 0.38], "top_layer's_d_band_centre_within_-10_to_8_eV_of_the_Fermi_level_eV": -1.78, "work_function_eV": 5.71, "atoms_ang": ["Mg 0.000 0.000 2.000", "Mg 3.177 1.834 4.570", "Mg 0.000 0.000 7.131", "Mg 3.177 1.834 9.684", "Mg 0.000 0.000 12.241", "Mg 3.177 1.834 14.793", "Mg 0.000 0.000 17.358", "Mg 3.177 1.834 19.984", "Pt 4.765 2.751 21.889", "Pt 7.942 4.585 23.848"]}, "with 3 layers": {"neighbours_beneath_from_the_first_layer_up": ["3 Mg at 2.67 Å, and straight above Mg at a depth of 4.56 Å", "3 Pt at 2.66 Å, and straight above Mg at a depth of 3.87 Å", "3 Pt at 2.60 Å"], "top_layer's_other_places_over_this_one_eV": {"3 Pt at 2.60 Å, and straight above Pt at a depth of 3.79 Å": 0.04}, "Hirshfeld_moments_from_the_first_layer_up_muB": [0.0, 0.0, 0.0], "top_layer's_d_band_centre_within_-10_to_8_eV_of_the_Fermi_level_eV": -2.03, "work_function_eV": 5.22, "atoms_ang": ["Mg 0.000 0.000 2.000", "Mg 3.177 1.834 4.570", "Mg 0.000 0.000 7.127", "Mg 3.177 1.835 9.678", "Mg 0.000 0.001 12.232", "Mg 3.177 1.836 14.782", "Mg 0.000 0.002 17.348", "Mg 3.177 1.837 19.970", "Pt 4.765 2.754 21.910", "Pt 7.942 4.588 23.839", "Pt 11.119 6.422 25.685"]}, "with the buried layer": {"top_atoms_ang": ["Mg 3.177 1.834 14.831", "Mg 0.000 0.000 17.412", "Pt 3.177 1.834 19.340", "Mg 4.765 2.751 21.267"]}}, "notes_on_the_results": {"doubts": ["The program questioned the state or energy of the free atom in PBEsol (fractionally_occupied_shell) and the free atom in rev-vdW-DF2 (fractionally_occupied_shell)."]}, "run_times": ["r²SCAN+rVV10 relaxation of a bulk metal in the DFT code, 2 runs (1 to 2 atoms): 10 to 15 s each on 8 vCPUs (AMD EPYC).", "r²SCAN+rVV10 relaxation of a clean slab (8 atoms): 35 s on 16 vCPUs (AMD EPYC).", "r²SCAN+rVV10 relaxation of whole layers, with the search for lower states, in the DFT code, 8 runs (9 to 11 atoms): 102 to 659 s each on 8 vCPUs (AMD EPYC).", "r²SCAN+rVV10 relaxation of whole layers from a shifted start, with no symmetry, in the DFT code, 4 runs (9 to 11 atoms): 73 to 273 s each on 8 vCPUs (AMD EPYC).", "PBEsol relaxation of a bulk metal in the DFT code, 2 runs (1 to 2 atoms): 7 s each on 8 vCPUs (AMD EPYC).", "PBEsol relaxation of a clean slab (8 atoms): 5 s on 16 vCPUs (AMD EPYC).", "PBEsol relaxation of whole layers, with the search for lower states, in the DFT code, 4 runs (9 to 11 atoms): 30 to 69 s each on 8 vCPUs (AMD EPYC).", "PBEsol relaxation of whole layers from a shifted start, with no symmetry, in the DFT code, 4 runs (9 to 11 atoms): 42 to 91 s each on 8 vCPUs (AMD EPYC).", "rev-vdW-DF2 relaxation of a bulk metal in the DFT code, 2 runs (1 to 2 atoms): 9 to 13 s each on 8 vCPUs (AMD EPYC).", "rev-vdW-DF2 relaxation of a clean slab (8 atoms): 8 s on 16 vCPUs (AMD EPYC).", "rev-vdW-DF2 relaxation of whole layers, with the search for lower states, in the DFT code, 4 runs (9 to 11 atoms): 69 to 136 s each on 8 vCPUs (AMD EPYC).", "rev-vdW-DF2 relaxation of whole layers from a shifted start, with no symmetry, in the DFT code, 4 runs (9 to 11 atoms): 33 to 86 s each on 8 vCPUs (AMD EPYC).", "RPBE relaxation of a bulk metal in the DFT code, 2 runs (1 to 2 atoms): 7 to 8 s each on 8 vCPUs (AMD EPYC).", "RPBE relaxation of a clean slab (8 atoms): 5 s on 16 vCPUs (AMD EPYC).", "RPBE relaxation of whole layers, with the search for lower states, in the DFT code, 4 runs (9 to 11 atoms): 59 to 147 s each on 8 vCPUs (AMD EPYC).", "RPBE relaxation of whole layers from a shifted start, with no symmetry, in the DFT code, 4 runs (9 to 11 atoms): 33 to 107 s each on 8 vCPUs (AMD EPYC).", "r²SCAN+rVV10 single point of a clean slab, with the search for lower states, in the DFT code (8 atoms): 47 s on 16 vCPUs (AMD EPYC).", "r²SCAN+rVV10 states of a free atom in the DFT code (1 atoms): 323 s on 8 vCPUs (AMD EPYC).", "PBEsol single point of a clean slab, with the search for lower states, in the DFT code (8 atoms): 26 s on 16 vCPUs (AMD EPYC).", "PBEsol states of a free atom in the DFT code (1 atoms): 16 s on 8 vCPUs (AMD EPYC).", "rev-vdW-DF2 single point of a clean slab, with the search for lower states, in the DFT code (8 atoms): 26 s on 16 vCPUs (AMD EPYC).", "rev-vdW-DF2 states of a free atom in the DFT code (1 atoms): 41 s on 8 vCPUs (AMD EPYC).", "RPBE single point of a clean slab, with the search for lower states, in the DFT code (8 atoms): 23 s on 16 vCPUs (AMD EPYC).", "RPBE states of a free atom in the DFT code (1 atoms): 24 s on 8 vCPUs (AMD EPYC)."]}